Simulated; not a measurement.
{"series": "Ordered monolayers: R = phenyl; bare Ru(0001); 3.97 molecules per nm²", "what_changes": "the head", "about": "These values are gathered from the members' own records, and the series may have further members that aren't given here. A pair of members is compared in the methods that have both. The methods disagree on it if two put it in opposite orders, each by more than any stated margin, and it's otherwise too close to tell if one is within that margin. Signs are counted likewise. A percentage is null where the mean size is within the margin. Agreement between methods doesn't show that they're right.", "quantities": [{"quantity": "the energy of the equation, per molecule, in eV", "methods_and_checks": ["Plane-wave PAW DFT in VASP 6.6.1, at 0 K with no vibrations. rev-vdW-DF2 relaxed the structures, and r²SCAN+rVV10, optB88-vdW and BEEF-vdW are single points on those. These calculations missed our marks against measured monolayers, as their changes of work function are off by 69 to 87%, mostly too negative, and their energies are unchecked. A second, harder search of 55 random layers found a packing over 0.1 eV lower for 3 of them, by up to 0.3 eV (16%). It moved their changes of work function, which depend strongly on the packing, by about 0.14 eV (12%) on average, and by up to 1.6 eV."], "members": [{"member": "R–COOH → RCOO* + ½ H₂", "note": "This layer is overcrowded: in rev-vdW-DF2 that of 3.17 per nm², at -2.39 eV a molecule, is lower even per area.", "rev-vdW-DF2": -1.73, "r²SCAN+rVV10": -1.94, "optB88-vdW": -1.92, "BEEF-vdW": -1.32}, {"member": "R–C≡CH → RCC* + ½ H₂", "rev-vdW-DF2": -2.88, "r²SCAN+rVV10": -3.12, "optB88-vdW": -2.78, "BEEF-vdW": -2.24}, {"member": "R–NH₂ → RNH₂*", "note": "Not every molecule has a bond to the face, going by distances. A ring has leant over, and binds the metal through its own carbons, so its values are unlike an upright layer's, which in BEEF-vdW is often the lower.", "rev-vdW-DF2": -1.71, "r²SCAN+rVV10": -1.89, "optB88-vdW": -1.65, "BEEF-vdW": -0.97}, {"member": "R–OH → RO* + ½ H₂", "note": "A ring has leant over, and binds the metal through its own carbons, so its values are unlike an upright layer's, which in BEEF-vdW is often the lower.", "rev-vdW-DF2": -1.73, "r²SCAN+rVV10": -1.95, "optB88-vdW": -1.71, "BEEF-vdW": -0.95}, {"member": "R–PO(OH)₂ → RPO₃* + H₂", "rev-vdW-DF2": -2.32, "r²SCAN+rVV10": -2.56, "optB88-vdW": -2.52, "BEEF-vdW": -1.81}, {"member": "R–PO(OH)₂ → RPO₃H* + ½ H₂", "rev-vdW-DF2": -2.44, "r²SCAN+rVV10": -2.76, "optB88-vdW": -2.63, "BEEF-vdW": -1.78}, {"member": "R–SH → RS* + ½ H₂", "note": "A ring has leant over, and binds the metal through its own carbons, so its values are unlike an upright layer's, which in BEEF-vdW is often the lower.", "rev-vdW-DF2": -2.58, "r²SCAN+rVV10": -2.79, "optB88-vdW": -2.49, "BEEF-vdW": -1.78}, {"member": "R–SO₃H → RSO₃* + ½ H₂", "note": "This layer is overcrowded: in rev-vdW-DF2 that of 3.17 per nm², at -2.69 eV a molecule, is lower even per area.", "rev-vdW-DF2": -2.11, "r²SCAN+rVV10": -2.45, "optB88-vdW": -2.31, "BEEF-vdW": -1.69}], "agreement": {"margin": 0.1, "all methods": {"on_each_member's_sign": {"agree": 8, "disagree": 0}, "on_each_pair's_order": {"agree": 20, "disagree": 1, "too_close_to_tell": 7}}, "r²SCAN+rVV10 against rev-vdW-DF2": {"on_each_member's_sign": {"agree": 8, "disagree": 0}, "on_each_pair's_order": {"agree": 24, "disagree": 0, "too_close_to_tell": 4}, "mean_difference": -0.245, "mean_absolute_difference_as_percent_of_the_mean_size": 11.2, "mean_absolute_difference_in_changes_between_members_as_percent_of_their_mean_size": 12.0}, "optB88-vdW against rev-vdW-DF2": {"on_each_member's_sign": {"agree": 8, "disagree": 0}, "on_each_pair's_order": {"agree": 23, "disagree": 1, "too_close_to_tell": 4}, "mean_difference": -0.0638, "mean_absolute_difference_as_percent_of_the_mean_size": 6.0, "mean_absolute_difference_in_changes_between_members_as_percent_of_their_mean_size": 30.5}, "BEEF-vdW against rev-vdW-DF2": {"on_each_member's_sign": {"agree": 8, "disagree": 0}, "on_each_pair's_order": {"agree": 20, "disagree": 0, "too_close_to_tell": 8}, "mean_difference": 0.62, "mean_absolute_difference_as_percent_of_the_mean_size": 28.3, "mean_absolute_difference_in_changes_between_members_as_percent_of_their_mean_size": 35.5}}}, {"quantity": "the change of work function, in eV", "methods_and_checks": ["Plane-wave PAW DFT in VASP 6.6.1, at 0 K with no vibrations. rev-vdW-DF2 relaxed the structures, and r²SCAN+rVV10, optB88-vdW and BEEF-vdW are single points on those. These calculations missed our marks against measured monolayers, as their changes of work function are off by 69 to 87%, mostly too negative, and their energies are unchecked. A second, harder search of 55 random layers found a packing over 0.1 eV lower for 3 of them, by up to 0.3 eV (16%). It moved their changes of work function, which depend strongly on the packing, by about 0.14 eV (12%) on average, and by up to 1.6 eV."], "members": [{"member": "R–COOH → RCOO* + ½ H₂", "note": "This layer is overcrowded: in rev-vdW-DF2 that of 3.17 per nm², at -2.39 eV a molecule, is lower even per area.", "rev-vdW-DF2": -1.66, "r²SCAN+rVV10": -1.66, "optB88-vdW": -1.62, "BEEF-vdW": -1.49}, {"member": "R–C≡CH → RCC* + ½ H₂", "rev-vdW-DF2": -1.24, "r²SCAN+rVV10": -1.23, "optB88-vdW": -1.19, "BEEF-vdW": -1.06}, {"member": "R–NH₂ → RNH₂*", "note": "Not every molecule has a bond to the face, going by distances. A ring has leant over, and binds the metal through its own carbons, so its values are unlike an upright layer's, which in BEEF-vdW is often the lower.", "rev-vdW-DF2": -2.84, "r²SCAN+rVV10": -2.89, "optB88-vdW": -2.81, "BEEF-vdW": -2.7}, {"member": "R–OH → RO* + ½ H₂", "note": "A ring has leant over, and binds the metal through its own carbons, so its values are unlike an upright layer's, which in BEEF-vdW is often the lower.", "rev-vdW-DF2": -1.42, "r²SCAN+rVV10": -1.38, "optB88-vdW": -1.37, "BEEF-vdW": -1.2}, {"member": "R–PO(OH)₂ → RPO₃* + H₂", "rev-vdW-DF2": -1.34, "r²SCAN+rVV10": -1.22, "optB88-vdW": -1.27, "BEEF-vdW": -1.08}, {"member": "R–PO(OH)₂ → RPO₃H* + ½ H₂", "rev-vdW-DF2": -2.68, "r²SCAN+rVV10": -2.66, "optB88-vdW": -2.62, "BEEF-vdW": -2.46}, {"member": "R–SH → RS* + ½ H₂", "note": "A ring has leant over, and binds the metal through its own carbons, so its values are unlike an upright layer's, which in BEEF-vdW is often the lower.", "rev-vdW-DF2": -1.89, "r²SCAN+rVV10": -1.89, "optB88-vdW": -1.83, "BEEF-vdW": -1.68}, {"member": "R–SO₃H → RSO₃* + ½ H₂", "note": "This layer is overcrowded: in rev-vdW-DF2 that of 3.17 per nm², at -2.69 eV a molecule, is lower even per area.", "rev-vdW-DF2": -2.9, "r²SCAN+rVV10": -2.92, "optB88-vdW": -2.85, "BEEF-vdW": -2.68}], "agreement": {"margin": 0.3, "all methods": {"on_each_member's_sign": {"agree": 8, "disagree": 0}, "on_each_pair's_order": {"agree": 20, "disagree": 0, "too_close_to_tell": 8}}, "r²SCAN+rVV10 against rev-vdW-DF2": {"on_each_member's_sign": {"agree": 8, "disagree": 0}, "on_each_pair's_order": {"agree": 20, "disagree": 0, "too_close_to_tell": 8}, "mean_difference": 0.015, "mean_absolute_difference_as_percent_of_the_mean_size": 1.6, "mean_absolute_difference_in_changes_between_members_as_percent_of_their_mean_size": 6.7}, "optB88-vdW against rev-vdW-DF2": {"on_each_member's_sign": {"agree": 8, "disagree": 0}, "on_each_pair's_order": {"agree": 20, "disagree": 0, "too_close_to_tell": 8}, "mean_difference": 0.0512, "mean_absolute_difference_as_percent_of_the_mean_size": 2.6, "mean_absolute_difference_in_changes_between_members_as_percent_of_their_mean_size": 1.8}, "BEEF-vdW against rev-vdW-DF2": {"on_each_member's_sign": {"agree": 8, "disagree": 0}, "on_each_pair's_order": {"agree": 20, "disagree": 0, "too_close_to_tell": 8}, "mean_difference": 0.202, "mean_absolute_difference_as_percent_of_the_mean_size": 10.1, "mean_absolute_difference_in_changes_between_members_as_percent_of_their_mean_size": 5.3}}}]}